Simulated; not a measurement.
{"series": "Adsorption of the compounds MCl4 on hydroxylated hexagonal La₂O₃(0001), with 10.0 OH per nm², beyond DFT", "what_changes": "the central atom M", "about": "These values are gathered from the members' own records, and the series may have further members that aren't given here. A pair of members is compared in the methods that have both. The methods disagree on it if two put it in opposite orders, each by more than any stated margin, and it's otherwise too close to tell if one is within that margin. Signs are counted likewise. A percentage is null where the mean size is within the margin. Agreement between methods doesn't show that they're right.", "quantities": [{"quantity": "adsorption energy, in eV", "methods_and_checks": ["Plane-wave PAW DFT, with one adsorbate in a periodic slab's cell. A learned potential proposed the poses, r²SCAN+rVV10 relaxed the best, and the other functionals took its lowest structure, which they relaxed again on metals and left as it was elsewhere, so another form may be lower in them. Each value is for the lowest structure found in which the adsorbate stays whole, counted from the clean slab and the free adsorbate, and is negative for binding. A member that reacted in every start, or in effect in its lowest structure, is missing. Reactions weren't searched for and no barrier was calculated, so a member with no remark on a lower product may be only metastable too. Members can also differ in their cell, as each one's coverage shows, and unlike surfaces in their slab's thickness and in how fully they're ended. The methods beyond DFT are single points on r²SCAN+rVV10's structures. The RPA takes the whole slab and PBEsol's orbitals, and rSE adds renormalised single excitations. A CCSD(T)-corrected value is RPA+rSE's on the slab, or failing that r²SCAN+rVV10's, plus CCSD(T)'s difference from it on a capped cluster."], "members": [{"member": "SiCl4", "note": "0.8 per nm²; Si bonded to the surface's O at 1.60 Å, hydrogen-bonded, with 1 O–H bond of the slab opened; counted from a metastable form of the clean slab; the search also met a lower product of a reaction, at -3.16 eV in r²SCAN+rVV10; in r²SCAN+rVV10 its class is unchecked against measurements; in RPA+rSE its class is unchecked against measurements", "RPA+rSE": -2.38, "RPA": -2.16, "r²SCAN+rVV10": -2.57, "rev-vdW-DF2": -2.28, "RPBE-D3": -2.1, "HSE06-D3": -2.87, "ωB97M-V": -2.56}, {"member": "TiCl4", "note": "0.8 per nm²; Ti bonded to the surface's O at 1.69 Å, hydrogen-bonded, with 2 O–H bonds of the slab opened; counted from a metastable form of the clean slab; in r²SCAN+rVV10 its class is unchecked against measurements; in RPA+rSE its class is unchecked against measurements", "RPA+rSE": -3.29, "RPA": -3.31, "r²SCAN+rVV10": -3.57, "rev-vdW-DF2": -3.18, "RPBE-D3": -3.22, "HSE06-D3": -4.01, "ωB97M-V": -3.67}, {"member": "HfCl4", "note": "0.8 per nm²; Hf bonded to the surface's O at 1.97 Å, hydrogen-bonded, with 2 La–O and 1 O–H bonds of the slab opened; counted from a metastable form of the clean slab; in r²SCAN+rVV10 its class is unchecked against measurements; in RPA+rSE its class is unchecked against measurements", "RPA+rSE": -3.87, "RPA": -3.64, "r²SCAN+rVV10": -3.93, "rev-vdW-DF2": -3.45, "RPBE-D3": -3.19, "HSE06-D3": -4.26, "ωB97M-V": -4.03}], "agreement": {"margin": 0.05, "all methods": {"on_each_member's_sign": {"agree": 3, "disagree": 0}, "on_each_pair's_order": {"agree": 2, "disagree": 0, "too_close_to_tell": 1}}, "RPA against RPA+rSE": {"on_each_member's_sign": {"agree": 3, "disagree": 0}, "on_each_pair's_order": {"agree": 3, "disagree": 0}, "mean_difference": 0.143, "mean_absolute_difference_as_percent_of_the_mean_size": 4.9, "mean_absolute_difference_in_changes_between_members_as_percent_of_their_mean_size": 16.8}, "r²SCAN+rVV10 against RPA+rSE": {"on_each_member's_sign": {"agree": 3, "disagree": 0}, "on_each_pair's_order": {"agree": 3, "disagree": 0}, "mean_difference": -0.177, "mean_absolute_difference_as_percent_of_the_mean_size": 5.6, "mean_absolute_difference_in_changes_between_members_as_percent_of_their_mean_size": 14.8}, "rev-vdW-DF2 against RPA+rSE": {"on_each_member's_sign": {"agree": 3, "disagree": 0}, "on_each_pair's_order": {"agree": 3, "disagree": 0}, "mean_difference": 0.21, "mean_absolute_difference_as_percent_of_the_mean_size": 6.6, "mean_absolute_difference_in_changes_between_members_as_percent_of_their_mean_size": 21.5}, "RPBE-D3 against RPA+rSE": {"on_each_member's_sign": {"agree": 3, "disagree": 0}, "on_each_pair's_order": {"agree": 2, "disagree": 0, "too_close_to_tell": 1}, "mean_difference": 0.343, "mean_absolute_difference_as_percent_of_the_mean_size": 10.8, "mean_absolute_difference_in_changes_between_members_as_percent_of_their_mean_size": 40.9}, "HSE06-D3 against RPA+rSE": {"on_each_member's_sign": {"agree": 3, "disagree": 0}, "on_each_pair's_order": {"agree": 3, "disagree": 0}, "mean_difference": -0.533, "mean_absolute_difference_as_percent_of_the_mean_size": 16.8, "mean_absolute_difference_in_changes_between_members_as_percent_of_their_mean_size": 22.1}, "ωB97M-V against RPA+rSE": {"on_each_member's_sign": {"agree": 3, "disagree": 0}, "on_each_pair's_order": {"agree": 3, "disagree": 0}, "mean_difference": -0.24, "mean_absolute_difference_as_percent_of_the_mean_size": 7.5, "mean_absolute_difference_in_changes_between_members_as_percent_of_their_mean_size": 14.8}}}]}